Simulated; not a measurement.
{"material": "Fm-3m CaS(100) on Fm-3m MgO(100)", "family": "junctions of semiconductors and insulators", "design": {"substrate": "MgO", "film": "CaS", "fit": 1}, "method": "One abrupt interface between two stoichiometric slabs in vacuum, at 0 K, with the film strained to the substrate. Indices are on the axes of each space group's standard setting. Each crystal was relaxed beforehand in r²SCAN+rVV10 in VASP. The learned potential PET-MAD ranked its faces and endings, and with D3 chose the arrangement, and but for magnetic metals and some other magnets set the film's thinning and inner displacements and each slab's far face, which DFT holds as they are. r²SCAN+rVV10 in our DFT code (PAW, 480 eV, dipole correction) relaxed up to 6 Å on each side of the interface, and the same atoms of each slab alone, for up to three pairs of endings. The values are those of the pair with the highest work of separation less the cost of its two cuts, which is the potential's less what the bare slabs gain in DFT. Band edges are those of the unstrained bulk crystals in HSE06, plus any spin–orbit shift from r²SCAN in VASP, lined up by the atoms' potentials in each slab's middle, and followed to the interface along any field there.", "check_against_measurements": {"summary": "The valence offsets were compared with published measurements on 103 pairs, whatever face was measured, and the conduction offsets on 40, many of them derived from measured gaps. They were 0.91 and 0.93 eV off (root mean square). Half of the valence offsets were within 0.38 eV, but 19 missed by over 1 eV, and the worst by 3.9 eV. Sorted afterwards, those with a face that is said to be made neutral by a partly filled plane, or with a warning of a field, did no better than predicting no change, and those with a gap of over 6 eV were about 1.2 eV off. The work and the dipole are unchecked. About a fifth of the library was added after this comparison: most of its magnets, ordered alloys and semimetals, every crystal of over 24 atoms, and those with Pr, Nd or a noble gas.", "properties": {"valence offset": {"bar": "missed, with a mean error in a change of 0.92 eV, against a bar of 0.35 and 1.76 for predicting no change", "least_change_taken_as_resolved": "0.95 eV"}, "conduction offset": {"bar": "missed, with a mean error in a change of 0.70 eV, against a bar of 0.35 and 1.42 for predicting no change", "least_change_taken_as_resolved": "0.95 eV"}}}, "known_limit": "Our DFT code often warns that a k-mesh, which is shifted off Γ, lacks the crystal's symmetry. For 107 bulk crystals with that warning, the HSE06 gaps were within 0.1 eV of VASP's. Its effect on the slabs is untested.", "warnings": ["Nothing tests how far the two crystals would react in time, or whether this interface could be grown. Other faces, endings or oxygen contents can give very different values."], "substrate": {"formula": "MgO", "space_group": "Fm-3m", "lattice_lengths_A": [4.185, 4.185, 4.185], "face": "(100)", "cells_in_the_ending": 1, "outer_planes_before_relaxing": "MgO, MgO at 2.1 Å", "on_the_relaxed_bare_face": "each element's outermost atom lies at a depth of 0.0 Å for O and 0.0 Å for Mg", "hse06_gap_eV": 6.69, "r2scan_rvv10_gap_without_spin_orbit_coupling_eV": 5.78, "spin_orbit_coupling_included": false, "bare_ionisation_energy_eV": 6.3, "bare_electron_affinity_eV": -0.39}, "film": {"formula": "CaS", "space_group": "Fm-3m", "lattice_lengths_A": [5.684, 5.684, 5.684], "face": "(100)", "cells_in_the_ending": 1, "outer_planes_before_relaxing": "CaS, CaS at 2.8 Å", "on_the_relaxed_bare_face": "each element's outermost atom lies at a depth of 0.0 Å for S and 0.1 Å for Ca", "note": "The lattice lengths are the unstrained crystal's, and the bare levels the strained film's.", "hse06_gap_eV": 3.4, "r2scan_rvv10_gap_without_spin_orbit_coupling_eV": 2.75, "spin_orbit_coupling_included": false, "bare_ionisation_energy_eV": 5.4, "bare_electron_affinity_eV": 2.01}, "fit": "5 cells of CaS(100) on 9 of MgO(100), with [031] along [011], in 78.8 Å² and 232 atoms; the film is strained by −1.2% and −1.2% in the plane and +0.7% along its normal", "values": {"valence_offset_eV": 1.18, "conduction_offset_eV": -2.11, "work_of_separation_J_per_m2": 0.42, "shortest_distance_across_A": 2.63, "interface_dipole_eV": 0.29, "alignment": "straddling (type I), with the lower conduction edge in CaS and the higher valence edge in CaS"}, "standard_errors": {}, "definitions": {"valence_offset_eV": "The film's valence edge less the substrate's.", "conduction_offset_eV": "The film's conduction edge less the substrate's.", "work_of_separation_J_per_m2": "The energy to part the interface into two relaxed slabs, with the film still strained.", "shortest_distance_across_A": "The shortest distance between an atom of the substrate and one of the film.", "interface_dipole_eV": "How far joining raises the film's levels against the substrate's, from where a common vacuum level puts them."}, "search": ["the learned potential PET-MAD, with D3's dispersion, relaxed 32 placings, and has a work of separation of 0.53 J/m² for this one", "MgO ends, before relaxing and in one cell of its face, in MgO, MgO at 2.1 Å", "CaS ends, before relaxing and in one cell of its face, in CaS, CaS at 2.8 Å"], "other_endings": [], "bonding": "shortest distance across 2.63 Å (Ca–O, the film's atom first); contacts within 1.17 times their covalent radii and 0.7 Å of both atoms' shortest: Ca–O 1.3 per nm² at 2.63 Å, S–Mg 1.3 per nm² at 2.87 Å, Ca–Mg 7.6 per nm² at 3.34–3.66 Å", "structure": {"cell_A": [[8.877, 0.0, 0.0], [0.0, 8.877, 0.0], [0.0, 0.0, 50.4]], "symbols": "Mg O Mg O Mg O Mg O Mg O Mg O Mg O Mg O Mg O Mg O Mg O Mg O Mg O Mg O Mg O Mg O Mg O Mg O Mg O Mg O Mg O Mg O Mg O Mg O Mg O Mg O Mg O Mg O Mg O Mg O Mg O Mg O Mg O Mg O Mg O Mg O Mg O Mg O Mg O Mg O Mg O Mg O Mg O Mg O Mg O Mg O Mg O Mg O Mg O Mg O Mg O Mg O Mg O Mg O Mg O Mg O Mg O Mg O Mg O Mg O Mg O Mg O Mg O Mg O Mg O Mg O Mg O Mg O Mg O Mg O Mg O Mg O Mg O Mg O Mg O Mg O Mg O Mg O Mg O Mg O Mg O Ca S Ca S Ca S Ca S Ca S Ca S Ca S Ca S Ca S Ca S Ca S Ca S Ca S Ca S Ca S Ca S Ca S Ca S Ca S Ca S Ca S Ca S Ca S Ca S Ca S Ca S Ca S Ca S Ca S Ca S Ca S Ca S Ca S Ca S Ca S", "substrate_atoms": 162, "positions_from_the_learned_potential_A": [[8.87, 8.88, 6.74], [1.48, 1.48, 6.72], [1.48, 1.48, 8.83], [8.87, 8.88, 8.85], [2.96, 2.96, 10.92], [1.48, 1.48, 10.94], [1.48, 1.48, 13.02], [0.0, 2.96, 13.02], [0.0, 0.0, 15.12], [1.48, 1.48, 15.12], [1.48, 1.48, 17.21], [2.96, 0.0, 17.21], [0.0, 0.0, 19.3], [1.48, 1.48, 19.29], [1.48, 1.5, 21.42], [0.01, 0.01, 21.36], [0.03, 8.87, 23.42], [1.52, 1.48, 23.55], [8.87, 2.96, 6.74], [1.48, 4.44, 6.72], [1.48, 4.44, 8.83], [8.87, 2.96, 8.85], [2.96, 5.92, 10.92], [1.48, 4.44, 10.94], [1.48, 4.44, 13.02], [0.0, 5.92, 13.02], [0.0, 2.96, 15.12], [1.48, 4.44, 15.12], [1.48, 4.44, 17.21], [2.96, 2.96, 17.21], [0.0, 2.96, 19.31], [1.48, 4.44, 19.29], [1.46, 4.43, 21.42], [0.01, 2.96, 21.39], [8.87, 2.94, 23.69], [1.46, 4.47, 23.56], [8.87, 5.92, 6.74], [1.48, 7.4, 6.72], [1.48, 7.4, 8.83], [8.87, 5.92, 8.85], [2.96, 8.88, 10.92], [1.48, 7.4, 10.94], [1.48, 7.4, 13.02], [0.0, 8.88, 13.02], [0.0, 5.92, 15.12], [1.48, 7.4, 15.12], [1.48, 7.4, 17.21], [2.96, 5.92, 17.21], [8.87, 5.92, 19.3], [1.48, 7.4, 19.29], [1.49, 7.39, 21.37], [8.87, 5.91, 21.37], [8.85, 5.94, 23.43], [1.47, 7.37, 23.4], [2.96, 8.88, 6.74], [4.44, 1.48, 6.72], [4.44, 1.48, 8.83], [2.96, 8.88, 8.85], [5.92, 2.96, 10.92], [4.44, 1.48, 10.94], [4.44, 1.48, 13.02], [2.96, 2.96, 13.02], [2.96, 0.0, 15.12], [4.44, 1.48, 15.12], [4.44, 1.48, 17.21], [5.92, 8.88, 17.21], [2.96, 8.88, 19.31], [4.44, 1.48, 19.29], [4.43, 1.47, 21.39], [2.97, 8.86, 21.39], [2.93, 8.85, 23.52], [4.41, 1.5, 23.45], [2.96, 2.96, 6.74], [4.44, 4.44, 6.72], [4.44, 4.44, 8.83], [2.96, 2.96, 8.85], [5.92, 5.92, 10.92], [4.44, 4.44, 10.94], [4.44, 4.44, 13.02], [2.96, 5.92, 13.02], [2.96, 2.96, 15.12], [4.44, 4.44, 15.12], [4.44, 4.44, 17.21], [5.92, 2.96, 17.21], [2.96, 2.96, 19.31], [4.44, 4.44, 19.29], [4.45, 4.45, 21.39], [2.95, 2.97, 21.38], [2.98, 2.99, 23.47], [4.48, 4.43, 23.43], [2.96, 5.92, 6.74], [4.44, 7.4, 6.72], [4.44, 7.4, 8.83], [2.96, 5.92, 8.85], [5.92, 8.88, 10.92], [4.44, 7.4, 10.94], [4.44, 7.4, 13.02], [2.96, 8.88, 13.02], [2.96, 5.92, 15.12], [4.44, 7.4, 15.12], [4.44, 7.4, 17.21], [5.92, 5.92, 17.21], [2.96, 5.92, 19.31], [4.44, 7.4, 19.29], [4.45, 7.39, 21.41], [2.97, 5.92, 21.39], [2.96, 5.89, 23.5], [4.43, 7.37, 23.72], [5.92, 8.88, 6.74], [7.4, 1.48, 6.72], [7.4, 1.48, 8.83], [5.92, 8.88, 8.85], [8.88, 2.96, 10.92], [7.4, 1.48, 10.94], [7.4, 1.48, 13.02], [5.92, 2.96, 13.02], [5.92, 0.0, 15.12], [7.4, 1.48, 15.12], [7.4, 1.48, 17.21], [8.88, 0.0, 17.21], [5.92, 8.88, 19.31], [7.4, 1.48, 19.29], [7.41, 1.48, 21.41], [5.9, 8.87, 21.4], [5.9, 0.04, 23.6], [7.4, 1.46, 23.5], [5.92, 2.96, 6.74], [7.4, 4.44, 6.72], [7.4, 4.44, 8.83], [5.92, 2.96, 8.85], [8.88, 5.92, 10.92], [7.4, 4.44, 10.94], [7.4, 4.44, 13.02], [5.92, 5.92, 13.02], [5.92, 2.96, 15.12], [7.4, 4.44, 15.12], [7.4, 4.44, 17.21], [8.88, 2.96, 17.21], [5.92, 2.95, 19.3], [7.4, 4.44, 19.29], [7.41, 4.42, 21.41], [5.93, 2.95, 21.35], [5.91, 2.94, 23.38], [7.39, 4.42, 23.5], [5.92, 5.92, 6.74], [7.4, 7.4, 6.72], [7.4, 7.4, 8.83], [5.92, 5.92, 8.85], [8.88, 8.88, 10.92], [7.4, 7.4, 10.94], [7.4, 7.4, 13.02], [5.92, 8.88, 13.02], [5.92, 5.92, 15.12], [7.4, 7.4, 15.12], [7.4, 7.4, 17.21], [8.88, 5.92, 17.21], [5.92, 5.92, 19.31], [7.4, 7.4, 19.29], [7.38, 7.41, 21.4], [5.92, 5.94, 21.4], [5.96, 5.91, 23.57], [7.42, 7.44, 23.48], [6.18, 3.51, 43.59], [5.29, 0.85, 43.68], [5.29, 0.85, 40.82], [6.18, 3.52, 40.79], [6.17, 3.52, 37.95], [5.29, 0.86, 37.95], [5.29, 0.86, 35.09], [6.17, 3.52, 35.09], [6.17, 3.52, 32.23], [5.29, 0.86, 32.23], [5.29, 0.84, 29.39], [6.17, 3.51, 29.39], [6.19, 3.54, 26.67], [5.33, 0.84, 26.48], [7.96, 8.84, 43.59], [7.07, 6.18, 43.68], [7.06, 6.18, 40.82], [7.95, 8.84, 40.79], [7.95, 8.84, 37.95], [7.06, 6.18, 37.95], [7.06, 6.18, 35.09], [7.95, 8.84, 35.09], [7.95, 8.84, 32.23], [7.06, 6.18, 32.23], [7.05, 6.18, 29.39], [7.95, 8.84, 29.39], [7.93, 8.83, 26.66], [7.05, 6.16, 26.49], [2.63, 1.74, 43.59], [1.74, 7.95, 43.68], [1.74, 7.95, 40.82], [2.62, 1.74, 40.79], [2.62, 1.74, 37.95], [1.74, 7.96, 37.95], [1.74, 7.96, 35.09], [2.62, 1.74, 35.09], [2.62, 1.74, 32.23], [1.74, 7.96, 32.23], [1.75, 7.96, 29.39], [2.63, 1.75, 29.38], [2.6, 1.73, 26.62], [1.73, 7.98, 26.51], [4.4, 7.06, 43.59], [3.52, 4.4, 43.68], [3.51, 4.4, 40.82], [4.4, 7.07, 40.79], [4.4, 7.07, 37.95], [3.51, 4.41, 37.95], [3.51, 4.41, 35.09], [4.4, 7.07, 35.09], [4.4, 7.07, 32.23], [3.51, 4.41, 32.23], [3.51, 4.42, 29.39], [4.4, 7.07, 29.34], [4.4, 7.1, 26.49], [3.5, 4.39, 26.51], [0.85, 5.29, 43.59], [8.84, 2.63, 43.68], [8.84, 2.63, 40.82], [0.85, 5.29, 40.79], [0.85, 5.29, 37.95], [8.84, 2.63, 37.95], [8.84, 2.63, 35.09], [0.85, 5.29, 35.09], [0.85, 5.29, 32.23], [8.84, 2.63, 32.23], [8.84, 2.63, 29.4], [0.84, 5.3, 29.37], [0.88, 5.26, 26.62], [8.83, 2.65, 26.49]], "relaxed_positions_A": [[8.87, 8.88, 6.74], [1.48, 1.48, 6.72], [1.48, 1.48, 8.83], [8.87, 8.88, 8.85], [2.96, 2.96, 10.92], [1.48, 1.48, 10.94], [1.48, 1.48, 13.02], [0.0, 2.96, 13.02], [0.0, 0.0, 15.12], [1.48, 1.48, 15.12], [1.48, 1.48, 17.21], [2.96, 0.0, 17.21], [0.0, 0.0, 19.3], [1.48, 1.48, 19.31], [1.48, 1.5, 21.43], [0.01, 0.01, 21.39], [0.04, 8.87, 23.43], [1.52, 1.48, 23.59], [8.87, 2.96, 6.74], [1.48, 4.44, 6.72], [1.48, 4.44, 8.83], [8.87, 2.96, 8.85], [2.96, 5.92, 10.92], [1.48, 4.44, 10.94], [1.48, 4.44, 13.02], [0.0, 5.92, 13.02], [0.0, 2.96, 15.12], [1.48, 4.44, 15.12], [1.48, 4.44, 17.21], [2.96, 2.96, 17.21], [0.0, 2.96, 19.32], [1.48, 4.44, 19.31], [1.46, 4.43, 21.42], [0.01, 2.96, 21.43], [8.87, 2.94, 23.69], [1.45, 4.47, 23.61], [8.87, 5.92, 6.74], [1.48, 7.4, 6.72], [1.48, 7.4, 8.83], [8.87, 5.92, 8.85], [2.96, 8.88, 10.92], [1.48, 7.4, 10.94], [1.48, 7.4, 13.02], [0.0, 8.88, 13.02], [0.0, 5.92, 15.12], [1.48, 7.4, 15.12], [1.48, 7.4, 17.21], [2.96, 5.92, 17.21], [8.87, 5.92, 19.31], [1.48, 7.4, 19.3], [1.49, 7.39, 21.39], [8.87, 5.91, 21.39], [8.85, 5.95, 23.44], [1.47, 7.38, 23.43], [2.96, 8.88, 6.74], [4.44, 1.48, 6.72], [4.44, 1.48, 8.83], [2.96, 8.88, 8.85], [5.92, 2.96, 10.92], [4.44, 1.48, 10.94], [4.44, 1.48, 13.02], [2.96, 2.96, 13.02], [2.96, 0.0, 15.12], [4.44, 1.48, 15.12], [4.44, 1.48, 17.21], [5.92, 8.88, 17.21], [2.96, 8.88, 19.31], [4.43, 1.48, 19.31], [4.43, 1.47, 21.41], [2.97, 8.86, 21.42], [2.94, 8.86, 23.52], [4.41, 1.49, 23.47], [2.96, 2.96, 6.74], [4.44, 4.44, 6.72], [4.44, 4.44, 8.83], [2.96, 2.96, 8.85], [5.92, 5.92, 10.92], [4.44, 4.44, 10.94], [4.44, 4.44, 13.02], [2.96, 5.92, 13.02], [2.96, 2.96, 15.12], [4.44, 4.44, 15.12], [4.44, 4.44, 17.21], [5.92, 2.96, 17.21], [2.96, 2.96, 19.31], [4.44, 4.44, 19.31], [4.45, 4.45, 21.4], [2.95, 2.97, 21.4], [2.98, 3.0, 23.48], [4.47, 4.43, 23.45], [2.96, 5.92, 6.74], [4.44, 7.4, 6.72], [4.44, 7.4, 8.83], [2.96, 5.92, 8.85], [5.92, 8.88, 10.92], [4.44, 7.4, 10.94], [4.44, 7.4, 13.02], [2.96, 8.88, 13.02], [2.96, 5.92, 15.12], [4.44, 7.4, 15.12], [4.44, 7.4, 17.21], [5.92, 5.92, 17.21], [2.96, 5.91, 19.31], [4.44, 7.4, 19.31], [4.45, 7.39, 21.4], [2.97, 5.92, 21.42], [2.95, 5.89, 23.52], [4.43, 7.37, 23.81], [5.92, 8.88, 6.74], [7.4, 1.48, 6.72], [7.4, 1.48, 8.83], [5.92, 8.88, 8.85], [8.88, 2.96, 10.92], [7.4, 1.48, 10.94], [7.4, 1.48, 13.02], [5.92, 2.96, 13.02], [5.92, 0.0, 15.12], [7.4, 1.48, 15.12], [7.4, 1.48, 17.21], [8.88, 0.0, 17.21], [5.92, 8.88, 19.31], [7.4, 1.48, 19.31], [7.41, 1.48, 21.42], [5.9, 8.87, 21.43], [5.9, 0.04, 23.59], [7.4, 1.46, 23.53], [5.92, 2.96, 6.74], [7.4, 4.44, 6.72], [7.4, 4.44, 8.83], [5.92, 2.96, 8.85], [8.88, 5.92, 10.92], [7.4, 4.44, 10.94], [7.4, 4.44, 13.02], [5.92, 5.92, 13.02], [5.92, 2.96, 15.12], [7.4, 4.44, 15.12], [7.4, 4.44, 17.21], [8.88, 2.96, 17.21], [5.92, 2.96, 19.3], [7.4, 4.44, 19.31], [7.4, 4.43, 21.42], [5.92, 2.95, 21.37], [5.9, 2.93, 23.4], [7.38, 4.41, 23.53], [5.92, 5.92, 6.74], [7.4, 7.4, 6.72], [7.4, 7.4, 8.83], [5.92, 5.92, 8.85], [8.88, 8.88, 10.92], [7.4, 7.4, 10.94], [7.4, 7.4, 13.02], [5.92, 8.88, 13.02], [5.92, 5.92, 15.12], [7.4, 7.4, 15.12], [7.4, 7.4, 17.21], [8.88, 5.92, 17.21], [5.92, 5.92, 19.31], [7.4, 7.4, 19.31], [7.38, 7.41, 21.41], [5.92, 5.94, 21.43], [5.96, 5.9, 23.57], [7.41, 7.44, 23.51], [6.18, 3.52, 43.61], [5.29, 0.85, 43.69], [5.29, 0.85, 40.84], [6.18, 3.52, 40.8], [6.18, 3.52, 37.97], [5.29, 0.86, 37.97], [5.29, 0.86, 35.11], [6.18, 3.52, 35.11], [6.18, 3.52, 32.25], [5.29, 0.86, 32.25], [5.28, 0.84, 29.39], [6.18, 3.51, 29.42], [6.19, 3.56, 26.67], [5.32, 0.87, 26.54], [7.96, 8.84, 43.61], [7.07, 6.18, 43.69], [7.07, 6.18, 40.84], [7.95, 8.84, 40.8], [7.95, 8.85, 37.97], [7.06, 6.18, 37.97], [7.06, 6.18, 35.11], [7.95, 8.85, 35.11], [7.95, 8.85, 32.25], [7.06, 6.18, 32.25], [7.05, 6.19, 29.39], [7.96, 8.85, 29.42], [7.92, 8.84, 26.65], [7.06, 6.17, 26.54], [2.63, 1.74, 43.61], [1.74, 7.96, 43.69], [1.74, 7.96, 40.84], [2.63, 1.74, 40.8], [2.63, 1.74, 37.97], [1.74, 7.96, 37.97], [1.74, 7.96, 35.11], [2.63, 1.74, 35.11], [2.63, 1.74, 32.25], [1.74, 7.96, 32.25], [1.75, 7.95, 29.39], [2.63, 1.75, 29.4], [2.59, 1.73, 26.61], [1.73, 7.98, 26.55], [4.41, 7.07, 43.61], [3.52, 4.4, 43.69], [3.52, 4.41, 40.84], [4.4, 7.07, 40.8], [4.4, 7.07, 37.97], [3.51, 4.41, 37.97], [3.51, 4.41, 35.11], [4.4, 7.07, 35.11], [4.4, 7.07, 32.25], [3.51, 4.41, 32.25], [3.51, 4.42, 29.39], [4.4, 7.07, 29.38], [4.4, 7.11, 26.43], [3.51, 4.39, 26.54], [0.86, 5.29, 43.61], [8.84, 2.63, 43.69], [8.84, 2.63, 40.84], [0.85, 5.29, 40.8], [0.85, 5.3, 37.97], [8.84, 2.63, 37.97], [8.84, 2.63, 35.11], [0.85, 5.3, 35.11], [0.85, 5.3, 32.25], [8.84, 2.63, 32.25], [8.84, 2.64, 29.4], [0.84, 5.3, 29.4], [0.89, 5.26, 26.6], [8.83, 2.64, 26.54]], "largest_force_eV_per_A": 0.008}, "run_times": ["structure search with the learned potential PET-MAD and D3 (232 atoms): 253 s on 16 vCPUs (AMD EPYC).", "r²SCAN+rVV10 potentials and edges of a bulk crystal in our DFT code, 2 runs (2 atoms): 4 to 6 s each on 16 vCPUs (AMD EPYC, Intel Xeon).", "HSE06 band edges of a bulk crystal in our DFT code, 2 runs (2 atoms): 4 to 10 s each on 16 vCPUs (AMD EPYC, Intel Xeon).", "r²SCAN+rVV10 relaxation of a slab in our DFT code, 3 runs (70 to 232 atoms): 38 to 503 s each on 16 vCPUs (AMD EPYC).", "r²SCAN+rVV10 single point of a slab in our DFT code, 3 runs (70 to 232 atoms): 84 to 1,541 s each on 16 vCPUs (AMD EPYC, Intel Xeon)."]}